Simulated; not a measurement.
{"material": "Cc Cu₂SiS₃(010) on C2/c Bi₂Ti₄O₁₁(100)", "family": "junctions of semiconductors and insulators", "design": {"substrate": "Bi2Ti4O11", "film": "Cu2SiS3", "fit": 1}, "method": "One abrupt interface between two stoichiometric slabs in vacuum, at 0 K, with the film strained to the substrate. Indices are on the axes of each space group's standard setting. Each crystal was relaxed beforehand in r²SCAN+rVV10 in VASP. The learned potential PET-MAD ranked its faces and endings, and with D3 chose the arrangement, and but for magnetic metals and some other magnets set the film's thinning and inner displacements and each slab's far face, which DFT holds as they are. r²SCAN+rVV10 in our DFT code (PAW, 480 eV, dipole correction) relaxed up to 6 Å on each side of the interface, and the same atoms of each slab alone, for up to three pairs of endings. The values are those of the pair with the highest work of separation less the cost of its two cuts, which is the potential's less what the bare slabs gain in DFT. Band edges are those of the unstrained bulk crystals in HSE06, plus any spin–orbit shift from r²SCAN in VASP, lined up by the atoms' potentials in each slab's middle, and followed to the interface along any field there.", "check_against_measurements": {"summary": "The valence offsets were compared with published measurements on 103 pairs, whatever face was measured, and the conduction offsets on 40, many of them derived from measured gaps. They were 0.91 and 0.93 eV off (root mean square). Half of the valence offsets were within 0.38 eV, but 19 missed by over 1 eV, and the worst by 3.9 eV. Sorted afterwards, those with a face that is said to be made neutral by a partly filled plane, or with a warning of a field, did no better than predicting no change, and those with a gap of over 6 eV were about 1.2 eV off. The work and the dipole are unchecked. About a fifth of the library was added after this comparison: most of its magnets, ordered alloys and semimetals, every crystal of over 24 atoms, and those with Pr, Nd or a noble gas.", "properties": {"valence offset": {"bar": "missed, with a mean error in a change of 0.92 eV, against a bar of 0.35 and 1.76 for predicting no change", "least_change_taken_as_resolved": "0.95 eV"}, "conduction offset": {"bar": "missed, with a mean error in a change of 0.70 eV, against a bar of 0.35 and 1.42 for predicting no change", "least_change_taken_as_resolved": "0.95 eV"}}}, "known_limit": "Our DFT code often warns that a k-mesh, which is shifted off Γ, lacks the crystal's symmetry. For 107 bulk crystals with that warning, the HSE06 gaps were within 0.1 eV of VASP's. Its effect on the slabs is untested.", "warnings": ["Only those faces of Bi₂Ti₄O₁₁ that have small cells were tried, so it may have one of lower energy.", "Nothing tests how far the two crystals would react in time, or whether this interface could be grown. Other faces, endings or oxygen contents can give very different values."], "caution": "Some of these results are doubtful; see the notes after them.", "substrate": {"formula": "Bi2Ti4O11", "space_group": "C2/c", "lattice_lengths_A": [14.6, 3.801, 14.941], "face": "(100)", "cells_in_the_ending": 1, "outer_planes_before_relaxing": "BiO, O at 0.8 Å, O at 1.3 Å, BiO at 2.1 Å (the cut goes through a plane of Bi₂O₂, and leaves it partly filled, with BiO)", "on_the_relaxed_bare_face": "each element's outermost atom lies at a depth of 0.0 Å for O, 0.1 Å for Bi and 2.5 Å for Ti", "hse06_gap_eV": 3.56, "r2scan_rvv10_gap_without_spin_orbit_coupling_eV": 2.52, "spin_orbit_coupling_included": true, "bare_ionisation_energy_eV": 7.04, "bare_electron_affinity_eV": 3.48}, "film": {"formula": "Cu2SiS3", "space_group": "Cc", "lattice_lengths_A": [6.284, 11.067, 6.266], "face": "(010)", "cells_in_the_ending": 1, "outer_planes_before_relaxing": "CuSiS₂, Cu₂S₂ at 1.9 Å", "on_the_relaxed_bare_face": "each element's outermost atom lies at a depth of 0.0 Å for S, 0.8 Å for Cu and 0.9 Å for Si", "note": "The lattice lengths are the unstrained crystal's, and the bare levels the strained film's.", "hse06_gap_eV": 2.51, "r2scan_rvv10_gap_without_spin_orbit_coupling_eV": 1.66, "spin_orbit_coupling_included": true, "bare_ionisation_energy_eV": 6.07, "bare_electron_affinity_eV": 3.57}, "fit": "3 cells of Cu₂SiS₃(010) on 2 of Bi₂Ti₄O₁₁(100), with [101] along [010], in 113.6 Å² and 348 atoms; the film is strained by +3.5% and −2.1% in the plane and +0.1% along its normal", "values": {"valence_offset_eV": 1.95, "conduction_offset_eV": 0.9, "work_of_separation_J_per_m2": 0.46, "shortest_distance_across_A": 1.68, "interface_dipole_eV": 0.98, "alignment": "staggered (type II), with the lower conduction edge in Bi₂Ti₄O₁₁ and the higher valence edge in Cu₂SiS₃"}, "standard_errors": {}, "definitions": {"valence_offset_eV": "The film's valence edge less the substrate's.", "conduction_offset_eV": "The film's conduction edge less the substrate's.", "work_of_separation_J_per_m2": "The energy to part the interface into two relaxed slabs, with the film still strained.", "shortest_distance_across_A": "The shortest distance between an atom of the substrate and one of the film.", "interface_dipole_eV": "How far joining raises the film's levels against the substrate's, from where a common vacuum level puts them."}, "search": ["the learned potential PET-MAD, with D3's dispersion, relaxed 32 placings, and has a work of separation of 0.53 J/m² for this one", "Bi₂Ti₄O₁₁ ends, before relaxing and in one cell of its face, in BiO, O at 0.8 Å, O at 1.3 Å, BiO at 2.1 Å (the cut goes through a plane of Bi₂O₂, and leaves it partly filled, with BiO)", "Cu₂SiS₃ ends, before relaxing and in one cell of its face, in CuSiS₂, Cu₂S₂ at 1.9 Å"], "other_endings": [], "bonding": "shortest distance across 1.68 Å (Si–O, the film's atom first); contacts within 1.17 times their covalent radii and 0.7 Å of both atoms' shortest: Si–O 0.9 per nm² at 1.68 Å, Cu–O 0.9 per nm² at 2.29 Å", "structure": {"cell_A": [[-7.603, 0.0, 0.0], [-3.801, -14.941, 0.0], [0.0, 0.0, 60.48]], "symbols": "Bi O O O O Bi Ti Ti O O O O Ti Ti O O O O O O Ti Ti O O O O Ti Ti Bi Bi O O O O O O O O Bi Bi Ti Ti O O O O Ti Ti O O O O O O Ti Ti O O O O Ti Ti Bi Bi O O O O O O O O Bi Bi Ti Ti O O O O Ti Ti O O O O O O Ti Ti O O O O Ti Ti Bi O O O O Bi Bi O O O O Bi Ti Ti O O O O Ti Ti O O O O O O Ti Ti O O O O Ti Ti Bi Bi O O O O O O O O Bi Bi Ti Ti O O O O Ti Ti O O O O O O Ti Ti O O O O Ti Ti Bi Bi O O O O O O O O Bi Bi Ti Ti O O O O Ti Ti O O O O O O Ti Ti O O O O Ti Ti Bi O O O O Bi S S Si Cu S Cu Cu S Cu Si S S S S Si Cu S Cu Cu S Cu Si S S S S Si Cu S Cu Cu S Cu Si S S S S Si Cu S Cu Cu S Cu Si S S S S Si Cu S Cu Cu S Cu Si S S S S Si Cu S Cu Cu S Cu Si S S S S Si Cu S Cu Cu S Cu Si S S S S Si Cu S Cu Cu S Cu Si S S S S Si Cu S Cu Cu S Cu Si S S S S Si Cu S Cu Cu S Cu Si S S S S Si Cu S Cu Cu S Cu Si S S S S Si Cu S Cu Cu S Cu Si S S", "substrate_atoms": 204, "positions_from_the_learned_potential_A": [[-5.07, -1.43, 7.22], [-6.71, -2.85, 7.11], [-10.41, -14.91, 7.9], [-4.71, -5.37, 8.33], [-4.79, -2.4, 9.09], [-6.9, -3.91, 8.92], [-4.78, -6.7, 9.59], [-6.66, -14.45, 9.66], [-4.75, -14.66, 9.82], [-6.66, -7.19, 9.51], [-4.76, -8.61, 10.41], [-6.65, -1.14, 10.65], [-4.76, -1.34, 10.99], [-6.66, -8.72, 10.93], [-4.76, -5.65, 11.01], [-6.64, -12.89, 10.68], [-4.67, -3.03, 11.71], [-6.69, -10.38, 11.69], [-6.66, -7.78, 12.43], [-4.75, -0.46, 12.55], [-6.65, -12.13, 12.29], [-4.76, -4.63, 12.55], [-6.65, -4.82, 12.89], [-4.76, -12.38, 12.72], [-6.67, -13.75, 13.73], [-4.74, -6.28, 13.73], [-6.62, -6.55, 13.84], [-4.78, -14.02, 13.84], [-6.91, -2.04, 14.29], [-4.5, -9.51, 14.29], [-6.62, -10.97, 14.38], [-4.78, -3.5, 14.38], [-6.7, -8.12, 15.06], [-4.7, -0.65, 15.06], [-6.6, -5.64, 15.63], [-4.8, -13.11, 15.63], [-6.68, -2.79, 16.31], [-4.72, -10.26, 16.31], [-6.4, -11.72, 16.4], [-5.01, -4.25, 16.4], [-6.68, -7.21, 16.86], [-4.72, -14.68, 16.86], [-6.64, -0.01, 16.96], [-4.76, -7.48, 16.96], [-6.66, -8.95, 17.83], [-4.74, -1.48, 17.83], [-6.65, -1.67, 18.2], [-4.75, -9.14, 18.2], [-6.65, -5.92, 18.21], [-4.75, -13.39, 18.21], [-6.56, -3.34, 18.99], [-4.84, -10.81, 18.99], [-4.75, -8.23, 19.77], [-6.65, -0.76, 19.77], [-4.75, -12.48, 19.78], [-6.65, -5.01, 19.78], [-4.74, -5.21, 20.15], [-6.66, -12.68, 20.15], [-4.76, -14.15, 21.02], [-6.64, -6.68, 21.02], [-4.72, -6.95, 21.12], [-6.68, -14.42, 21.12], [-5.01, -2.43, 21.58], [-6.4, -9.9, 21.58], [-4.72, -11.36, 21.67], [-6.68, -3.89, 21.67], [-4.8, -8.51, 22.35], [-6.6, -1.04, 22.35], [-4.7, -6.03, 22.92], [-6.7, -13.51, 22.92], [-4.78, -3.19, 23.6], [-6.62, -10.66, 23.6], [-4.5, -12.11, 23.69], [-6.91, -4.64, 23.69], [-4.78, -7.6, 24.14], [-6.62, -0.13, 24.14], [-4.75, -0.34, 24.38], [-6.66, -7.84, 24.23], [-4.75, -9.32, 25.1], [-6.65, -1.86, 25.17], [-4.77, -2.09, 25.64], [-6.65, -9.5, 25.43], [-4.73, -6.38, 25.56], [-6.53, -13.66, 25.42], [-4.7, -3.79, 26.29], [-6.75, -11.1, 26.28], [-6.65, -8.5, 26.97], [-4.86, -1.32, 27.29], [-6.67, -12.78, 26.97], [-4.73, -5.47, 27.06], [-6.65, -5.56, 27.58], [-4.77, -12.92, 27.46], [-6.66, -14.49, 28.05], [-4.73, -6.93, 28.44], [-6.62, -7.48, 28.41], [-4.8, -14.71, 28.19], [-4.71, -10.24, 29.08], [-6.94, -11.82, 28.96], [-6.34, -8.8, 29.65], [-4.92, -14.44, 30.02], [-4.66, -11.59, 30.76], [-6.6, -13.14, 30.7], [-1.27, -1.43, 7.22], [-2.9, -2.85, 7.11], [-6.61, -14.91, 7.9], [-8.51, -5.37, 8.33], [-0.99, -2.4, 9.09], [-3.1, -3.91, 8.92], [-8.58, -6.7, 9.59], [-10.46, -14.45, 9.66], [-8.55, -14.66, 9.82], [-2.86, -7.19, 9.51], [-8.56, -8.61, 10.41], [-2.85, -1.14, 10.65], [-0.96, -1.34, 10.99], [-2.85, -8.72, 10.93], [-8.56, -5.65, 11.01], [-10.45, -12.89, 10.68], [-0.87, -3.03, 11.71], [-2.89, -10.38, 11.69], [-2.86, -7.78, 12.43], [-0.95, -0.46, 12.55], [-10.45, -12.13, 12.29], [-8.56, -4.63, 12.55], [-2.85, -4.82, 12.89], [-8.56, -12.38, 12.72], [-10.47, -13.75, 13.73], [-8.54, -6.28, 13.73], [-2.82, -6.55, 13.84], [-8.58, -14.02, 13.84], [-3.11, -2.04, 14.29], [-8.3, -9.51, 14.29], [-2.82, -10.97, 14.38], [-0.98, -3.5, 14.38], [-2.9, -8.12, 15.06], [-0.9, -0.65, 15.06], [-2.8, -5.64, 15.63], [-8.6, -13.11, 15.63], [-2.88, -2.79, 16.31], [-8.52, -10.26, 16.31], [-10.2, -11.72, 16.4], [-1.21, -4.25, 16.4], [-2.88, -7.21, 16.86], [-8.52, -14.68, 16.86], [-2.84, -0.01, 16.96], [-8.57, -7.48, 16.96], [-2.86, -8.95, 17.83], [-0.94, -1.48, 17.83], [-2.85, -1.67, 18.2], [-8.55, -9.14, 18.2], [-2.85, -5.92, 18.21], [-8.56, -13.39, 18.21], [-2.76, -3.34, 18.99], [-8.64, -10.81, 18.99], [-8.56, -8.23, 19.77], [-2.85, -0.76, 19.77], [-8.55, -12.48, 19.78], [-2.85, -5.01, 19.78], [-8.54, -5.21, 20.15], [-10.46, -12.68, 20.15], [-8.57, -14.15, 21.02], [-2.84, -6.68, 21.02], [-8.52, -6.95, 21.12], [-10.48, -14.42, 21.12], [-1.21, -2.43, 21.58], [-2.6, -9.9, 21.58], [-8.52, -11.36, 21.67], [-2.88, -3.89, 21.67], [-8.6, -8.51, 22.35], [-2.8, -1.04, 22.35], [-8.51, -6.03, 22.92], [-10.5, -13.51, 22.92], [-0.98, -3.19, 23.6], [-2.82, -10.66, 23.6], [-8.3, -12.11, 23.69], [-3.11, -4.64, 23.69], [-8.58, -7.6, 24.14], [-2.82, -0.13, 24.14], [-0.95, -0.45, 24.3], [-2.86, -7.85, 24.23], [-8.56, -9.33, 25.08], [-2.87, -1.81, 25.24], [-0.95, -2.1, 25.59], [-2.84, -9.5, 25.41], [-8.54, -6.41, 25.58], [-10.62, -13.77, 25.51], [-8.52, -3.81, 26.26], [-2.92, -11.15, 26.19], [-2.82, -8.54, 26.98], [-0.87, -1.28, 27.22], [-10.45, -12.76, 26.99], [-8.54, -5.46, 27.06], [-2.81, -5.57, 27.58], [-8.57, -13.15, 27.14], [-10.47, -14.33, 28.38], [-8.53, -7.05, 28.55], [-2.83, -7.48, 28.41], [-8.54, -14.72, 28.22], [-8.52, -10.37, 29.42], [-10.15, -11.71, 28.86], [-3.09, -8.81, 29.65], [-8.41, -14.35, 30.03], [-8.68, -11.65, 31.26], [-10.54, -13.2, 30.45], [-1.03, -2.6, 53.37], [-5.1, -2.54, 53.26], [-6.88, -3.37, 52.59], [-3.05, -3.27, 52.53], [-6.83, -5.06, 51.37], [-4.92, -6.42, 51.4], [-8.77, -6.35, 51.28], [-6.87, -0.05, 51.13], [-6.89, -3.83, 49.46], [-2.92, -3.84, 49.42], [-1.24, -2.57, 49.4], [-4.84, -2.65, 49.32], [-6.74, -0.16, 47.63], [-6.93, -5.07, 47.53], [-8.62, -6.31, 47.53], [-1.18, -1.35, 47.5], [-4.96, -2.54, 45.83], [-6.87, -8.78, 45.76], [-6.87, -3.8, 45.64], [-1.16, -2.54, 45.57], [-8.78, -6.33, 43.9], [-1.02, -1.33, 43.87], [-6.93, -0.08, 43.87], [-6.74, -5.14, 43.77], [-1.04, -2.65, 42.09], [-5.03, -2.58, 41.99], [-6.72, -3.82, 41.99], [-3.08, -3.84, 41.96], [-6.86, -5.03, 40.29], [-4.96, -6.29, 40.22], [-8.77, -6.29, 40.1], [-6.86, -0.05, 40.03], [-6.88, -3.84, 38.36], [-2.92, -3.82, 38.33], [-1.23, -2.57, 38.33], [-4.84, -2.65, 38.23], [-6.74, -0.15, 36.53], [-6.91, -5.06, 36.49], [-8.6, -6.31, 36.47], [-1.22, -1.33, 36.27], [-4.98, -2.64, 34.79], [-6.86, -8.78, 34.71], [-6.76, -4.09, 34.42], [-1.15, -2.82, 34.56], [-8.74, -5.83, 33.26], [-1.29, -0.95, 33.67], [-7.14, -0.15, 32.89], [-6.72, -5.14, 32.42], [-4.84, -7.58, 53.37], [-8.9, -7.52, 53.26], [-3.08, -8.35, 52.59], [-6.85, -8.25, 52.53], [-3.03, -10.04, 51.37], [-8.72, -11.4, 51.4], [-4.97, -11.33, 51.28], [-3.07, -5.03, 51.13], [-3.08, -8.81, 49.46], [-6.72, -8.82, 49.42], [-5.04, -7.55, 49.4], [-8.64, -7.63, 49.32], [-2.94, -5.14, 47.63], [-3.13, -10.05, 47.53], [-4.82, -11.29, 47.53], [-4.98, -6.33, 47.5], [-8.76, -7.52, 45.83], [-10.67, -13.76, 45.76], [-3.07, -8.78, 45.64], [-4.96, -7.52, 45.57], [-4.98, -11.31, 43.9], [-4.82, -6.31, 43.87], [-3.13, -5.06, 43.87], [-2.94, -10.12, 43.77], [-4.84, -7.63, 42.09], [-8.83, -7.56, 41.99], [-2.92, -8.8, 41.99], [-6.88, -8.82, 41.96], [-3.06, -10.01, 40.29], [-8.77, -11.27, 40.22], [-4.97, -11.27, 40.1], [-3.06, -5.03, 40.03], [-3.08, -8.82, 38.36], [-6.72, -8.8, 38.33], [-5.03, -7.55, 38.33], [-8.64, -7.63, 38.23], [-2.93, -5.16, 36.57], [-3.12, -10.07, 36.49], [-4.83, -11.29, 36.4], [-4.98, -6.32, 36.44], [-8.74, -7.49, 34.77], [-10.47, -13.61, 34.65], [-3.04, -8.72, 34.69], [-4.94, -7.51, 34.54], [-4.82, -10.96, 32.76], [-4.96, -5.87, 33.26], [-3.18, -5.11, 32.5], [-2.82, -9.84, 32.78], [-8.64, -12.56, 53.37], [-5.1, -12.5, 53.26], [-6.88, -13.33, 52.59], [-10.65, -13.23, 52.53], [-3.03, -0.08, 51.37], [-1.12, -1.44, 51.4], [-4.97, -1.37, 51.28], [-6.87, -10.01, 51.13], [-6.89, -13.79, 49.46], [-10.52, -13.8, 49.42], [-8.84, -12.53, 49.4], [-4.84, -12.61, 49.32], [-6.74, -10.12, 47.63], [-3.13, -0.09, 47.53], [-4.82, -1.33, 47.53], [-8.78, -11.31, 47.5], [-4.96, -12.5, 45.83], [-3.06, -3.8, 45.76], [-6.87, -13.76, 45.64], [-8.76, -12.5, 45.57], [-4.98, -1.35, 43.9], [-8.62, -11.29, 43.87], [-6.93, -10.04, 43.87], [-2.94, -0.16, 43.77], [-8.64, -12.61, 42.09], [-5.03, -12.54, 41.99], [-6.72, -13.78, 41.99], [-10.68, -13.8, 41.96], [-3.06, -0.05, 40.29], [-1.16, -1.31, 40.22], [-4.97, -1.31, 40.1], [-6.86, -10.01, 40.03], [-6.88, -13.8, 38.36], [-10.52, -13.78, 38.33], [-8.83, -12.53, 38.33], [-4.84, -12.61, 38.23], [-6.74, -10.13, 36.56], [-3.16, -0.08, 36.48], [-4.84, -1.36, 36.44], [-9.04, -11.58, 36.26], [-4.87, -12.42, 34.62], [-3.16, -4.03, 34.52], [-6.58, -13.96, 34.42], [-8.53, -12.51, 34.3], [-5.11, -0.86, 33.46], [-8.65, -10.95, 32.77], [-6.86, -9.85, 32.74], [-3.05, -0.48, 32.64]], "relaxed_positions_A": [[-5.07, -1.43, 7.22], [-6.71, -2.85, 7.11], [-10.41, -14.91, 7.9], [-4.71, -5.37, 8.33], [-4.79, -2.4, 9.09], [-6.9, -3.91, 8.92], [-4.78, -6.7, 9.59], [-6.66, -14.45, 9.66], [-4.75, -14.66, 9.82], [-6.66, -7.19, 9.51], [-4.76, -8.61, 10.41], [-6.65, -1.14, 10.65], [-4.76, -1.34, 10.99], [-6.66, -8.72, 10.93], [-4.76, -5.65, 11.01], [-6.64, -12.89, 10.68], [-4.67, -3.03, 11.71], [-6.69, -10.38, 11.69], [-6.66, -7.78, 12.43], [-4.75, -0.46, 12.55], [-6.65, -12.13, 12.29], [-4.76, -4.63, 12.55], [-6.65, -4.82, 12.89], [-4.76, -12.38, 12.72], [-6.67, -13.75, 13.73], [-4.74, -6.28, 13.73], [-6.62, -6.55, 13.84], [-4.78, -14.02, 13.84], [-6.91, -2.04, 14.29], [-4.5, -9.51, 14.29], [-6.62, -10.97, 14.38], [-4.78, -3.5, 14.38], [-6.7, -8.12, 15.06], [-4.7, -0.65, 15.06], [-6.6, -5.64, 15.63], [-4.8, -13.11, 15.63], [-6.68, -2.79, 16.31], [-4.72, -10.26, 16.31], [-6.4, -11.72, 16.4], [-5.01, -4.25, 16.4], [-6.68, -7.21, 16.86], [-4.72, -14.68, 16.86], [-6.64, -0.01, 16.96], [-4.76, -7.48, 16.96], [-6.66, -8.95, 17.83], [-4.74, -1.48, 17.83], [-6.65, -1.67, 18.2], [-4.75, -9.14, 18.2], [-6.65, -5.92, 18.21], [-4.75, -13.39, 18.21], [-6.56, -3.34, 18.99], [-4.84, -10.81, 18.99], [-4.75, -8.23, 19.77], [-6.65, -0.76, 19.77], [-4.75, -12.48, 19.78], [-6.65, -5.01, 19.78], [-4.74, -5.21, 20.15], [-6.66, -12.68, 20.15], [-4.76, -14.15, 21.02], [-6.64, -6.68, 21.02], [-4.72, -6.95, 21.12], [-6.68, -14.42, 21.12], [-5.01, -2.43, 21.58], [-6.4, -9.9, 21.58], [-4.72, -11.36, 21.67], [-6.68, -3.89, 21.67], [-4.8, -8.51, 22.35], [-6.6, -1.04, 22.35], [-4.7, -6.03, 22.92], [-6.7, -13.51, 22.92], [-4.78, -3.19, 23.6], [-6.62, -10.66, 23.6], [-4.5, -12.11, 23.69], [-6.91, -4.64, 23.69], [-4.78, -7.6, 24.14], [-6.62, -0.13, 24.14], [-4.75, -0.33, 24.37], [-6.66, -7.84, 24.2], [-4.76, -9.33, 25.08], [-6.64, -1.86, 25.15], [-4.77, -2.09, 25.65], [-6.65, -9.5, 25.44], [-4.73, -6.39, 25.56], [-6.53, -13.63, 25.4], [-4.68, -3.8, 26.26], [-6.73, -11.09, 26.29], [-6.62, -8.46, 26.93], [-4.89, -1.33, 27.28], [-6.67, -12.78, 26.98], [-4.74, -5.46, 27.06], [-6.65, -5.55, 27.56], [-4.77, -12.91, 27.49], [-6.66, -14.52, 27.98], [-4.73, -6.89, 28.45], [-6.61, -7.47, 28.42], [-4.8, -14.71, 28.21], [-4.68, -10.29, 29.04], [-6.96, -11.83, 29.0], [-6.32, -8.83, 29.58], [-4.97, -14.47, 30.0], [-4.64, -11.66, 30.69], [-6.58, -13.14, 30.78], [-1.27, -1.43, 7.22], [-2.9, -2.85, 7.11], [-6.61, -14.91, 7.9], [-8.51, -5.37, 8.33], [-0.99, -2.4, 9.09], [-3.1, -3.91, 8.92], [-8.58, -6.7, 9.59], [-10.46, -14.45, 9.66], [-8.55, -14.66, 9.82], [-2.86, -7.19, 9.51], [-8.56, -8.61, 10.41], [-2.85, -1.14, 10.65], [-0.96, -1.34, 10.99], [-2.85, -8.72, 10.93], [-8.56, -5.65, 11.01], [-10.45, -12.89, 10.68], [-0.87, -3.03, 11.71], [-2.89, -10.38, 11.69], [-2.86, -7.78, 12.43], [-0.95, -0.46, 12.55], [-10.45, -12.13, 12.29], [-8.56, -4.63, 12.55], [-2.85, -4.82, 12.89], [-8.56, -12.38, 12.72], [-10.47, -13.75, 13.73], [-8.54, -6.28, 13.73], [-2.82, -6.55, 13.84], [-8.58, -14.02, 13.84], [-3.11, -2.04, 14.29], [-8.3, -9.51, 14.29], [-2.82, -10.97, 14.38], [-0.98, -3.5, 14.38], [-2.9, -8.12, 15.06], [-0.9, -0.65, 15.06], [-2.8, -5.64, 15.63], [-8.6, -13.11, 15.63], [-2.88, -2.79, 16.31], [-8.52, -10.26, 16.31], [-10.2, -11.72, 16.4], [-1.21, -4.25, 16.4], [-2.88, -7.21, 16.86], [-8.52, -14.68, 16.86], [-2.84, -0.01, 16.96], [-8.57, -7.48, 16.96], [-2.86, -8.95, 17.83], [-0.94, -1.48, 17.83], [-2.85, -1.67, 18.2], [-8.55, -9.14, 18.2], [-2.85, -5.92, 18.21], [-8.56, -13.39, 18.21], [-2.76, -3.34, 18.99], [-8.64, -10.81, 18.99], [-8.56, -8.23, 19.77], [-2.85, -0.76, 19.77], [-8.55, -12.48, 19.78], [-2.85, -5.01, 19.78], [-8.54, -5.21, 20.15], [-10.46, -12.68, 20.15], [-8.57, -14.15, 21.02], [-2.84, -6.68, 21.02], [-8.52, -6.95, 21.12], [-10.48, -14.42, 21.12], [-1.21, -2.43, 21.58], [-2.6, -9.9, 21.58], [-8.52, -11.36, 21.67], [-2.88, -3.89, 21.67], [-8.6, -8.51, 22.35], [-2.8, -1.04, 22.35], [-8.51, -6.03, 22.92], [-10.5, -13.51, 22.92], [-0.98, -3.19, 23.6], [-2.82, -10.66, 23.6], [-8.3, -12.11, 23.69], [-3.11, -4.64, 23.69], [-8.58, -7.6, 24.14], [-2.82, -0.13, 24.14], [-0.95, -0.45, 24.28], [-2.86, -7.85, 24.21], [-8.56, -9.33, 25.09], [-2.86, -1.8, 25.24], [-0.95, -2.09, 25.59], [-2.85, -9.5, 25.42], [-8.54, -6.41, 25.57], [-10.61, -13.77, 25.51], [-8.52, -3.82, 26.24], [-2.93, -11.15, 26.2], [-2.85, -8.51, 26.96], [-0.84, -1.28, 27.2], [-10.44, -12.76, 27.01], [-8.54, -5.46, 27.06], [-2.81, -5.57, 27.57], [-8.57, -13.15, 27.15], [-10.47, -14.32, 28.39], [-8.53, -7.04, 28.53], [-2.84, -7.47, 28.41], [-8.52, -14.73, 28.23], [-8.49, -10.38, 29.6], [-10.12, -11.69, 28.88], [-3.12, -8.81, 29.6], [-8.35, -14.36, 30.01], [-8.71, -11.81, 31.33], [-10.55, -13.19, 30.48], [-1.04, -2.65, 53.37], [-5.11, -2.59, 53.26], [-6.88, -3.42, 52.59], [-3.06, -3.33, 52.53], [-6.84, -5.12, 51.37], [-4.93, -6.48, 51.4], [-8.78, -6.41, 51.28], [-6.88, -0.11, 51.13], [-6.89, -3.89, 49.46], [-2.93, -3.89, 49.42], [-1.24, -2.63, 49.4], [-4.84, -2.7, 49.32], [-6.75, -0.21, 47.63], [-6.93, -5.12, 47.53], [-8.63, -6.37, 47.53], [-1.18, -1.41, 47.5], [-4.97, -2.6, 45.83], [-6.87, -8.83, 45.76], [-6.88, -3.85, 45.64], [-1.17, -2.6, 45.57], [-8.78, -6.38, 43.9], [-1.02, -1.38, 43.87], [-6.93, -0.14, 43.87], [-6.75, -5.2, 43.77], [-1.04, -2.7, 42.09], [-5.03, -2.63, 41.99], [-6.73, -3.88, 41.99], [-3.08, -3.9, 41.96], [-6.87, -5.09, 40.29], [-4.97, -6.34, 40.22], [-8.78, -6.34, 40.1], [-6.87, -0.11, 40.03], [-6.88, -3.89, 38.36], [-2.93, -3.88, 38.33], [-1.23, -2.63, 38.33], [-4.84, -2.71, 38.23], [-6.74, -0.2, 36.53], [-6.93, -5.11, 36.48], [-8.61, -6.37, 36.47], [-1.26, -1.42, 36.31], [-5.0, -2.68, 34.81], [-6.87, -8.79, 34.64], [-6.78, -4.11, 34.41], [-1.15, -2.85, 34.55], [-8.77, -5.85, 33.23], [-1.35, -0.97, 33.67], [-7.18, -0.2, 32.82], [-6.76, -5.15, 32.39], [-4.84, -7.63, 53.37], [-8.91, -7.57, 53.26], [-3.08, -8.4, 52.59], [-6.86, -8.31, 52.53], [-3.04, -10.1, 51.37], [-8.73, -11.46, 51.4], [-4.98, -11.39, 51.28], [-3.08, -5.09, 51.13], [-3.09, -8.87, 49.46], [-6.73, -8.87, 49.42], [-5.04, -7.61, 49.4], [-8.64, -7.68, 49.32], [-2.95, -5.19, 47.63], [-3.13, -10.1, 47.53], [-4.83, -11.35, 47.53], [-4.98, -6.39, 47.5], [-8.77, -7.58, 45.83], [-10.67, -13.81, 45.76], [-3.07, -8.83, 45.64], [-4.97, -7.58, 45.57], [-4.98, -11.36, 43.9], [-4.83, -6.37, 43.87], [-3.13, -5.12, 43.87], [-2.94, -10.18, 43.77], [-4.85, -7.68, 42.09], [-8.83, -7.61, 41.99], [-2.93, -8.86, 41.99], [-6.89, -8.88, 41.96], [-3.07, -10.07, 40.29], [-8.77, -11.32, 40.22], [-4.98, -11.32, 40.1], [-3.07, -5.09, 40.03], [-3.08, -8.87, 38.36], [-6.73, -8.86, 38.33], [-5.03, -7.61, 38.33], [-8.65, -7.69, 38.23], [-2.94, -5.21, 36.57], [-3.11, -10.12, 36.46], [-4.81, -11.34, 36.42], [-4.99, -6.37, 36.44], [-8.76, -7.52, 34.75], [-10.47, -13.73, 34.59], [-3.05, -8.77, 34.64], [-4.95, -7.54, 34.51], [-4.84, -11.02, 32.88], [-4.99, -5.86, 33.27], [-3.2, -5.09, 32.51], [-2.84, -9.89, 32.71], [-8.64, -12.61, 53.37], [-5.11, -12.55, 53.26], [-6.88, -13.38, 52.59], [-10.66, -13.29, 52.53], [-3.04, -0.13, 51.37], [-1.13, -1.5, 51.4], [-4.98, -1.43, 51.28], [-6.88, -10.07, 51.13], [-6.89, -13.85, 49.46], [-10.53, -13.85, 49.42], [-8.84, -12.59, 49.4], [-4.84, -12.66, 49.32], [-6.75, -10.18, 47.63], [-3.13, -0.14, 47.53], [-4.83, -1.39, 47.53], [-8.79, -11.37, 47.5], [-4.97, -12.56, 45.83], [-3.07, -3.85, 45.76], [-6.88, -13.82, 45.64], [-8.77, -12.56, 45.57], [-4.98, -1.4, 43.9], [-8.63, -11.35, 43.87], [-6.93, -10.1, 43.87], [-2.94, -0.22, 43.77], [-8.65, -12.67, 42.09], [-5.03, -12.59, 41.99], [-6.73, -13.84, 41.99], [-10.69, -13.86, 41.96], [-3.07, -0.11, 40.29], [-1.17, -1.36, 40.22], [-4.98, -1.36, 40.1], [-6.87, -10.07, 40.03], [-6.88, -13.86, 38.36], [-10.53, -13.84, 38.33], [-8.83, -12.59, 38.33], [-4.84, -12.67, 38.23], [-6.74, -10.16, 36.52], [-3.17, -0.13, 36.47], [-4.84, -1.41, 36.47], [-8.8, -11.43, 36.35], [-4.88, -12.51, 34.64], [-3.15, -4.02, 34.53], [-6.64, -13.97, 34.4], [-8.57, -12.54, 34.38], [-5.19, -0.96, 33.4], [-8.69, -11.05, 32.83], [-6.89, -9.93, 32.68], [-3.12, -0.49, 32.64]], "largest_force_eV_per_A": 0.075}, "notes_on_the_results": {"warnings": ["Bi₂Ti₄O₁₁'s bare levels, and so the dipole, are those of its partly filled plane, and may be far from a real surface's. So may the line-up, where the crystals hardly bond."]}, "run_times": ["structure search with the learned potential PET-MAD and D3 (348 atoms): 929 s on 16 vCPUs (Intel Xeon).", "r²SCAN+rVV10 potentials and edges of a bulk crystal in our DFT code, 2 runs (12 to 34 atoms): 11 to 15 s each on 16 vCPUs (AMD EPYC).", "HSE06 band edges of a bulk crystal in our DFT code (34 atoms): 14 s on 60 vCPUs (AMD EPYC).", "HSE06 band edges of a bulk crystal in our DFT code (12 atoms): 19 s on 16 vCPUs (AMD EPYC).", "r²SCAN+rVV10 relaxation of a slab in our DFT code, 3 runs (144 to 348 atoms): 167 to 3,047 s each on 16 vCPUs (AMD EPYC, Intel Xeon).", "r²SCAN+rVV10 single point of a slab in our DFT code (348 atoms): 1,025 s on 60 vCPUs (Intel Xeon).", "r²SCAN+rVV10 single point of a slab in our DFT code, 2 runs (144 to 204 atoms): 342 to 419 s each on 16 vCPUs (Intel Xeon)."]}